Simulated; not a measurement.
{"series": "Selective deposition: each precursor on a layer of acetone on bare TiN(100)", "what_changes": "the precursor", "about": "These values are gathered from the members' own records, and the series may have further members that aren't given here. A pair of members is compared in the methods that have both. The methods disagree on it if two put it in opposite orders, each by more than any stated margin, and it's otherwise too close to tell if one is within that margin. Signs are counted likewise. A percentage is null where the mean size is within the margin. Agreement between methods doesn't show that they're right.", "quantities": [{"quantity": "the whole precursor's adsorption energy on the full layer, in eV", "methods_and_checks": ["Plane-wave PAW DFT on slabs in the DFT code. Learned potentials proposed the structures, r²SCAN+rVV10 converged them, and any other method is a single point on those. Energies have no zero-point terms. Each member has the fastest of its searched reactions, by transition-state theory at 250 °C and 10 Pa, so the sort can change along the series. A product can fall back until its by-product leaves, or until a further step uses it up, which is assumed to take a second. An H atom that splits off an arriving molecule on a metal is assumed not to return. The layer is one packing in a small periodic cell, on an ideal slab, and a missing molecule repeats in every cell. A real layer has a range of gaps, and boundaries and dirt, and can spread aside to make room. A co-reactant can also change it, as by hydrolysing a silane's remaining ligands. So these numbers don't say whether a real film grows. No barrier in a layer has been checked against a measurement. Forty cases on layers were searched again, from another seed and with twice the effort. In r²SCAN+rVV10, 76 bound states moved by 0.06 eV on average (5% of the binding), and three were lower by 0.2 to 0.9 eV. 126 reactions' tops moved by 0.15 eV (13% of their mean distance from the gas's level): 12 were lower by 0.2 to 1.3 eV, and 14 higher by 0.2 to 1.0. So the fastest rate at 250 °C moved over a hundredfold on 17 of 75 faces. Both searches share their potentials and their rules for sites, and can miss the same path. These are calculated steps on ideal slabs, and no forecast of whether or where a film grows, even where the methods agree. A rule that we built on such steps called 22 of 50 published cases of selective deposition rightly (44%), where always saying “no selectivity” gets 25."], "members": [{"member": "Ru(tmm)(CO)₃ [tricarbonyl(trimethylenemethane)ruthenium]", "r²SCAN+rVV10": -0.59, "rev-vdW-DF2": -0.4, "optB88-vdW": -0.67}]}, {"quantity": "the energy of the fastest reaction's top on the full layer, from the reactants, in eV", "methods_and_checks": ["Plane-wave PAW DFT on slabs in the DFT code. Learned potentials proposed the structures, r²SCAN+rVV10 converged them, and any other method is a single point on those. Energies have no zero-point terms. Each member has the fastest of its searched reactions, by transition-state theory at 250 °C and 10 Pa, so the sort can change along the series. A product can fall back until its by-product leaves, or until a further step uses it up, which is assumed to take a second. An H atom that splits off an arriving molecule on a metal is assumed not to return. The layer is one packing in a small periodic cell, on an ideal slab, and a missing molecule repeats in every cell. A real layer has a range of gaps, and boundaries and dirt, and can spread aside to make room. A co-reactant can also change it, as by hydrolysing a silane's remaining ligands. So these numbers don't say whether a real film grows. No barrier in a layer has been checked against a measurement. Forty cases on layers were searched again, from another seed and with twice the effort. In r²SCAN+rVV10, 76 bound states moved by 0.06 eV on average (5% of the binding), and three were lower by 0.2 to 0.9 eV. 126 reactions' tops moved by 0.15 eV (13% of their mean distance from the gas's level): 12 were lower by 0.2 to 1.3 eV, and 14 higher by 0.2 to 1.0. So the fastest rate at 250 °C moved over a hundredfold on 17 of 75 faces. Both searches share their potentials and their rules for sites, and can miss the same path. These are calculated steps on ideal slabs, and no forecast of whether or where a film grows, even where the methods agree. A rule that we built on such steps called 22 of 50 published cases of selective deposition rightly (44%), where always saying “no selectivity” gets 25."], "members": [{"member": "Ru(tmm)(CO)₃ [tricarbonyl(trimethylenemethane)ruthenium]", "note": "Ru(tmm)(CO)₃ → Ru(tmm)(CO)₂* + CO*. Its top is a constrained structure, and no saddle. Somewhere on its path other bonds changed too, or an inhibitor was pushed up.", "r²SCAN+rVV10": 0.91, "rev-vdW-DF2": 1.09, "optB88-vdW": 0.77}]}, {"quantity": "the whole precursor's adsorption energy on the layer with one molecule missing, in eV", "methods_and_checks": ["Plane-wave PAW DFT on slabs in the DFT code. Learned potentials proposed the structures, r²SCAN+rVV10 converged them, and any other method is a single point on those. Energies have no zero-point terms. Each member has the fastest of its searched reactions, by transition-state theory at 250 °C and 10 Pa, so the sort can change along the series. A product can fall back until its by-product leaves, or until a further step uses it up, which is assumed to take a second. An H atom that splits off an arriving molecule on a metal is assumed not to return. The layer is one packing in a small periodic cell, on an ideal slab, and a missing molecule repeats in every cell. A real layer has a range of gaps, and boundaries and dirt, and can spread aside to make room. A co-reactant can also change it, as by hydrolysing a silane's remaining ligands. So these numbers don't say whether a real film grows. No barrier in a layer has been checked against a measurement. Forty cases on layers were searched again, from another seed and with twice the effort. In r²SCAN+rVV10, 76 bound states moved by 0.06 eV on average (5% of the binding), and three were lower by 0.2 to 0.9 eV. 126 reactions' tops moved by 0.15 eV (13% of their mean distance from the gas's level): 12 were lower by 0.2 to 1.3 eV, and 14 higher by 0.2 to 1.0. So the fastest rate at 250 °C moved over a hundredfold on 17 of 75 faces. Both searches share their potentials and their rules for sites, and can miss the same path. These are calculated steps on ideal slabs, and no forecast of whether or where a film grows, even where the methods agree. A rule that we built on such steps called 22 of 50 published cases of selective deposition rightly (44%), where always saying “no selectivity” gets 25."], "members": [{"member": "Ru(tmm)(CO)₃ [tricarbonyl(trimethylenemethane)ruthenium]", "r²SCAN+rVV10": -0.9, "rev-vdW-DF2": -0.67, "optB88-vdW": -0.95}]}, {"quantity": "the energy of the fastest reaction's top on the layer with one molecule missing, from the reactants, in eV", "methods_and_checks": ["Plane-wave PAW DFT on slabs in the DFT code. Learned potentials proposed the structures, r²SCAN+rVV10 converged them, and any other method is a single point on those. Energies have no zero-point terms. Each member has the fastest of its searched reactions, by transition-state theory at 250 °C and 10 Pa, so the sort can change along the series. A product can fall back until its by-product leaves, or until a further step uses it up, which is assumed to take a second. An H atom that splits off an arriving molecule on a metal is assumed not to return. The layer is one packing in a small periodic cell, on an ideal slab, and a missing molecule repeats in every cell. A real layer has a range of gaps, and boundaries and dirt, and can spread aside to make room. A co-reactant can also change it, as by hydrolysing a silane's remaining ligands. So these numbers don't say whether a real film grows. No barrier in a layer has been checked against a measurement. Forty cases on layers were searched again, from another seed and with twice the effort. In r²SCAN+rVV10, 76 bound states moved by 0.06 eV on average (5% of the binding), and three were lower by 0.2 to 0.9 eV. 126 reactions' tops moved by 0.15 eV (13% of their mean distance from the gas's level): 12 were lower by 0.2 to 1.3 eV, and 14 higher by 0.2 to 1.0. So the fastest rate at 250 °C moved over a hundredfold on 17 of 75 faces. Both searches share their potentials and their rules for sites, and can miss the same path. These are calculated steps on ideal slabs, and no forecast of whether or where a film grows, even where the methods agree. A rule that we built on such steps called 22 of 50 published cases of selective deposition rightly (44%), where always saying “no selectivity” gets 25."], "members": [{"member": "Ru(tmm)(CO)₃ [tricarbonyl(trimethylenemethane)ruthenium]", "note": "[C₃H₅O]* + Ru(tmm)(CO)₃ → [C₃H₅O]Ru(tmm)(CO)₂* + CO, where the inhibitor's group is in square brackets.", "r²SCAN+rVV10": 0.56, "rev-vdW-DF2": 0.75, "optB88-vdW": 0.4}]}]}